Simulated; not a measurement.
{"formula": "Sc5ZnSn3", "space_group": "P6_3/mcm", "property": "plasma frequency and Fermi velocity", "method": {"name": "r²SCAN", "program": "The DFT code and BoltzTraP2 26.3.1", "known_error": "In our tests on 28 metals, its plasma frequencies missed the measured ones by 13% in the median and were mostly too high, most of all in the magnets Fe and FeSn, at 1.7 and 2.6 times the measured."}, "notes": ["BoltzTraP2 interpolated the bands from 5456 irreducible k-points. The sums over the Fermi surface are at 300 K, without spin–orbit coupling. The plasma frequency is Drude's, unscreened. All electrons are taken to have one mean free path λ, which isn't calculated. Correlations that make electrons heavier are left out."], "structure": {"cell": {"a": 8.604, "c": 6.141}, "sites": [["Sc", "4d", "1/3", "2/3", 0], ["Sc", "6g", 0.2675, 0, 0.25], ["Zn", "2b", 0, 0, 0], ["Sn", "6g", 0.6174, 0, 0.25]], "relaxed_in": "r²SCAN", "starting_structure": "a guess, made by putting other elements into another crystal's structure, and relaxing or resizing it with learned potentials"}, "values": {"plasma_frequency_eV": 2.62, "rms_fermi_velocity_1e5_m_per_s": 2.89, "resistivity_times_mean_free_path_1e-16_ohm_m2": 21.6, "lowest_plasma_frequency_eV": 2.01, "highest_plasma_frequency_eV": 3.53, "resistivity_times_mean_free_path_along_best_axis_1e-16_ohm_m2": 12.2, "resistivity_times_mean_free_path_along_worst_axis_1e-16_ohm_m2": 35.2}, "ground_state": {"method": "r²SCAN", "program": "dft", "energy_above_hull_meV_per_atom": 1, "magnetic_order": "none"}, "notes_on_the_results": {"notes": ["The plasma frequency is 2.01 eV in the ab plane and 3.53 along c, with a root mean square of 2.62. On their own k-mesh, these sums have 0.69 states per eV and atom at the Fermi level.", "The resistivity times λ is 35.2 × 10⁻¹⁶ Ω m² in the ab plane and 12.2 along c, with a harmonic mean of 21.6."]}, "run_times": {"this_property": ["r²SCAN single point with band energies, 17 runs (18 atoms, 175 k-points): from 11 s (bands at 35 k-points) to 2.0 min (bands at 1,364 k-points) on 16 vCPUs (AMD EPYC), summing to 18 min.", "BoltzTraP2, band interpolation and Boltzmann transport, 6 runs (18 atoms, 9 bands): from 3 s (35 irreducible k-points) to 44 s (2,002 irreducible k-points) on 4 vCPUs (AMD EPYC), summing to 66 s.", "BoltzTraP2, band interpolation and Boltzmann transport (18 atoms, 9 bands, 5,456 irreducible k-points): 3.5 min on 32 vCPUs (AMD EPYC).", "Together these used 6.7 vCPU-hours."]}}